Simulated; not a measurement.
{"material": "I4₁md NbAs(001) on I-42m Zr₃GeO₈(001)", "family": "metals on semiconductors and insulators", "design": {"substrate": "Zr3GeO8", "film": "NbAs", "fit": 1}, "method": "One abrupt interface between two stoichiometric slabs in vacuum, at 0 K, with the film strained to the substrate. The bulk runs that line the slabs up are on that build too, but HSE06's edges are from an earlier one, and keep the places that they have there against the middle of r²SCAN+rVV10's gap. Indices are on the axes of each space group's standard setting. Each crystal was relaxed beforehand in r²SCAN+rVV10 in VASP. The learned potential PET-MAD ranked its faces and endings, and with D3 chose the arrangement, and but for magnetic metals and some other magnets set the film's thinning and inner displacements and each slab's far face, which DFT holds as they are. On earlier builds of our DFT code (PAW, 480 eV, dipole correction), r²SCAN+rVV10 first relaxed up to 6 Å on each side of the interface, and the same atoms of each slab alone, for up to three pairs of endings. The reported pair is the one that then had the highest work of separation less the cost of its two cuts, which is the potential's less what the bare slabs gain in DFT. The (001) of NbAs is cut with its metal outermost. Wherever its bare slab's outer plane isn't yet wholly of As, the method starts that slab again with its outer bilayer slid and turned over, so that each Nb lies over an atom of As in the next bilayer, and each As over one of Nb. The film is then joined to the substrate again. PET-MAD, with D3, tries 48 placings of the two relaxed slabs as rigid bodies, and r²SCAN+rVV10 relaxes the best. That cell ends 0.31 J/m² below the first, so it's reported, and its positions from the learned potential are that placing's. In the reported joined cell, NbAs's outer plane is wholly of As. The other bare slab is the search's own, and may not be its lowest. Band edges are those of the unstrained bulk crystals in HSE06, plus any spin–orbit shift, lined up by the atoms' potentials in each slab's middle, and followed to the interface along any field there. The spin–orbit shifts of Zr₃GeO₈ are from r²SCAN in VASP.", "check_against_measurements": {"summary": "The barriers were compared with published measurements on 249 pairs, whatever face was measured and with a pair's two barriers related by its measured gap, and were 0.45 eV off for electrons and 0.53 for holes (root mean square), with the largest misses on wide gaps. Their differences between two substrates under one metal beat predicting none, though for electrons only narrowly without the gaps of over 5 eV, but those between two metals on one substrate didn't: they were 0.44 eV off against 0.38, though 70% of those measured at 0.2 eV or more had the right sign. The works were compared with those of 62 pairs, mostly from liquid drops on ceramics or glass and then raised by 28% (the median by which the solid metals' calculated surface energies exceed their liquids' measured surface tensions), and were 0.76 J/m² too high on average, most of all on nitrides, SiC and diamond, and their differences were worse than predicting none (1.04 against 0.54 J/m²). The dipole is unchecked. Where two metals' barriers were calculated to differ by 0.65 eV or more, the measured difference was typically a third of that, so a ranking of metals is the calculation's, and may not hold in real contacts. The 25 electron barriers that were calculated at 0.6 eV or less, with 1.5 eV or more for holes, were 0.5 eV too low on average. About a fifth of the library was added after this comparison: most of its magnets, ordered alloys and semimetals, every crystal of over 24 atoms, and those with Pr, Nd or a noble gas. Eleven electron barriers with those metals, seven of them Cr's, were then 0.77 eV off, or 0.43 without Cr on BN, which was 2.2 eV too low. Three more were stopped unfinished.", "properties": {"electron barrier": {"bar": "missed, with an error in a change of substrate of 0.63 eV, against a bar of 0.40 and 1.31 for predicting no change", "least_change_taken_as_resolved": "0.65 eV"}, "hole barrier": {"bar": "missed, with an error in a change of substrate of 0.80 eV, against a bar of 0.40 and 1.71 for predicting no change", "least_change_taken_as_resolved": "0.8 eV"}}, "failed": {"a barrier's change between two metals on one substrate": "an error of 0.44 eV, against a bar of 0.40 and 0.38 for predicting no change", "work of separation": "an error in a change of 1.04 J/m², against a bar of 0.45 and 0.54 for predicting no change"}}, "known_limit": "Against measurements of liquid metals on crystals with a gap, this method's works of separation did worse than predicting no change. They are those of ideal, clean faces, and can be many times the measured ones, above all on diamond, SiC and nitrides. Our DFT code often warns that a k-mesh, which is shifted off Γ, lacks the crystal's symmetry. For 107 bulk crystals with that warning, the HSE06 gaps were within 0.1 eV of VASP's. Its effect on the slabs is untested.", "warnings": ["Nothing tests how far the two crystals would react in time, or whether this interface could be grown. Other faces, endings or oxygen contents can give very different values."], "caution": "Some of these results are doubtful; see the notes after them.", "substrate": {"formula": "Zr3GeO8", "space_group": "I-42m", "lattice_lengths_A": [5.009, 5.009, 10.454], "face": "(001)", "cells_in_the_ending": 1, "outer_planes_before_relaxing": "O₂, Zr₂ at 1.0 Å, O₂ at 1.9 Å, O₂ at 2.6 Å", "on_the_relaxed_bare_face": "each element's outermost atom lies at a depth of 0.0 Å for O, 0.9 Å for Zr and 3.6 Å for Ge", "hse06_gap_eV": 5.72, "r2scan_rvv10_gap_without_spin_orbit_coupling_eV": 4.57, "spin_orbit_coupling_included": true, "bare_ionisation_energy_eV": 8.79, "bare_electron_affinity_eV": 3.08}, "film": {"formula": "NbAs", "space_group": "I4_1md", "lattice_lengths_A": [3.454, 3.454, 11.718], "face": "(001)", "cells_in_the_ending": 1, "outer_planes_before_relaxing": "Nb, As at 1.0 Å, Nb at 2.9 Å", "on_the_relaxed_bare_face": "each element's outermost atom lies at a depth of 0.0 Å for As and 1.0 Å for Nb", "note": "The lattice lengths are the unstrained crystal's, and the bare levels the strained film's.", "bare_work_function_eV": 4.53}, "fit": "2 cells of NbAs(001) on 1 of Zr₃GeO₈(001), in 25.1 Å² and 64 atoms; the film is strained by +2.6% and +2.6% in the plane and −2.1% along its normal", "values": {"electron_barrier_eV": 1.46, "hole_barrier_eV": 4.26, "work_of_separation_J_per_m2": 1.49, "shortest_distance_across_A": 2.25, "interface_dipole_eV": -0.0}, "standard_errors": {}, "definitions": {"electron_barrier_eV": "The substrate's conduction edge less the Fermi level.", "hole_barrier_eV": "The Fermi level less the substrate's valence edge.", "work_of_separation_J_per_m2": "The energy to part the interface into two relaxed slabs, with the film still strained.", "shortest_distance_across_A": "The shortest distance between an atom of the substrate and one of the film.", "interface_dipole_eV": "How far joining raises the film's levels against the substrate's, from where a common vacuum level puts them."}, "search": ["the learned potential PET-MAD, with D3's dispersion, relaxed 32 placings of 2 pairs of endings, and has a work of separation of 2.55 J/m² for the first joined cell, against its own bare slabs", "Zr₃GeO₈ ends, before relaxing and in one cell of its face, in O₂, Zr₂ at 1.0 Å, O₂ at 1.9 Å, O₂ at 2.6 Å", "NbAs ends, before relaxing and in one cell of its face, in Nb, As at 1.0 Å, Nb at 2.9 Å"], "other_endings": ["ranked 0.25 J/m² behind, before the first pair was started again, was the pair with Zr₃GeO₈ ending in O₂, ZrGe at 0.9 Å, O₂ at 1.9 Å, O₂ at 2.6 Å", "only the first pair of endings was started again, so the others' values aren't given"], "bonding": "shortest distance across 2.25 Å (Nb–O, the film's atom first); contacts within 1.17 times their covalent radii and 0.7 Å of both atoms' shortest: Nb–O 8.0 per nm² at 2.25 Å, As–Zr 15.9 per nm² at 3.06 Å", "structure": {"cell_A": [[5.009, 0.0, 0.0], [0.0, 5.009, 0.0], [0.0, 0.0, 44.8]], "symbols": "O O Zr Ge O O O O Zr Zr O O O O Zr Ge O O O O Zr Zr O O O O Zr Ge O O O O Zr Zr O O O O Zr Ge O O O O Zr Zr O O As Nb As Nb As Nb As Nb As Nb As Nb As Nb As Nb", "substrate_atoms": 48, "positions_from_the_learned_potential_A": [[3.66, 3.67, 6.93], [1.33, 1.34, 6.93], [5.0, 0.0, 7.87], [2.5, 2.51, 7.64], [3.58, 1.42, 8.6], [1.42, 3.58, 8.6], [0.96, 0.97, 9.54], [4.04, 4.04, 9.54], [5.01, 2.51, 10.43], [2.5, 0.0, 10.43], [3.48, 1.53, 11.36], [1.53, 3.48, 11.36], [1.07, 1.07, 12.12], [3.94, 3.94, 12.12], [2.5, 2.5, 13.06], [0.0, 0.0, 13.06], [1.07, 3.94, 13.99], [3.94, 1.07, 13.99], [3.49, 3.49, 14.72], [1.52, 1.52, 14.72], [2.5, 0.0, 15.67], [0.0, 2.5, 15.67], [0.99, 4.02, 16.62], [4.02, 0.99, 16.62], [3.57, 3.57, 17.35], [1.44, 1.44, 17.35], [0.0, 0.0, 18.28], [2.5, 2.5, 18.28], [3.57, 1.44, 19.22], [1.44, 3.57, 19.22], [0.99, 0.99, 19.94], [4.02, 4.02, 19.94], [0.0, 2.5, 20.9], [2.5, 0.0, 20.9], [3.49, 1.52, 21.84], [1.52, 3.49, 21.84], [1.08, 1.07, 22.59], [3.93, 3.93, 22.59], [2.51, 2.5, 23.52], [0.0, 5.01, 23.5], [1.08, 3.93, 24.41], [3.93, 1.07, 24.41], [3.51, 3.5, 25.24], [1.5, 1.5, 25.24], [2.5, 5.01, 26.13], [0.0, 2.5, 26.13], [1.16, 3.85, 27.08], [3.85, 1.16, 27.08], [3.76, 3.75, 37.87], [3.76, 1.24, 36.97], [0.0, 2.49, 34.99], [2.51, 2.49, 34.05], [3.76, 1.24, 32.14], [3.76, 3.74, 31.24], [1.25, 1.25, 28.48], [1.25, 3.75, 29.43], [1.25, 1.24, 37.87], [1.25, 3.75, 36.97], [2.51, 5.0, 34.99], [0.0, 5.0, 34.05], [1.25, 3.75, 32.14], [1.25, 1.24, 31.24], [3.76, 3.75, 28.48], [3.75, 1.25, 29.43]], "relaxed_positions_A": [[3.66, 3.67, 6.93], [1.33, 1.34, 6.93], [5.0, 0.0, 7.87], [2.5, 2.51, 7.64], [3.58, 1.42, 8.6], [1.42, 3.58, 8.6], [0.96, 0.97, 9.54], [4.04, 4.04, 9.54], [5.01, 2.51, 10.43], [2.5, 0.0, 10.43], [3.48, 1.53, 11.36], [1.53, 3.48, 11.36], [1.07, 1.07, 12.12], [3.94, 3.94, 12.12], [2.5, 2.5, 13.06], [0.0, 0.0, 13.06], [1.07, 3.94, 13.99], [3.94, 1.07, 13.99], [3.49, 3.49, 14.72], [1.52, 1.52, 14.72], [2.5, 0.0, 15.67], [0.0, 2.5, 15.67], [0.99, 4.02, 16.62], [4.02, 0.99, 16.62], [3.57, 3.57, 17.35], [1.44, 1.44, 17.35], [0.0, 0.0, 18.28], [2.5, 2.5, 18.28], [3.57, 1.44, 19.22], [1.44, 3.57, 19.22], [0.99, 0.99, 19.94], [4.02, 4.02, 19.94], [0.0, 2.5, 20.9], [2.5, 0.0, 20.9], [3.49, 1.52, 21.84], [1.52, 3.49, 21.84], [1.07, 1.07, 22.58], [3.94, 3.94, 22.58], [2.51, 2.5, 23.51], [0.0, 5.01, 23.5], [1.07, 3.94, 24.43], [3.94, 1.06, 24.43], [3.5, 3.5, 25.18], [1.51, 1.51, 25.18], [2.5, 5.01, 26.1], [0.0, 2.5, 26.1], [1.18, 3.83, 27.06], [3.83, 1.18, 27.06], [3.76, 3.76, 37.83], [3.76, 1.25, 36.93], [0.0, 2.5, 34.95], [2.51, 2.5, 34.01], [3.76, 1.25, 32.1], [3.75, 3.75, 31.23], [1.27, 1.27, 28.6], [1.23, 3.77, 29.31], [1.25, 1.25, 37.83], [1.25, 3.75, 36.93], [2.51, 5.01, 34.95], [0.0, 5.0, 34.01], [1.25, 3.75, 32.1], [1.26, 1.25, 31.23], [3.74, 3.73, 28.6], [3.78, 1.23, 29.31]], "largest_force_eV_per_A": 0.028}, "notes_on_the_results": {"warnings": ["The joined cell has rearranged, moving an atom of Nb in NbAs by 2.0 Å, and another search could end elsewhere.", "Alone, the slab of NbAs has rearranged, moving an atom of Nb by 2.1 Å, much as in the joined cell. Its bare levels are that slab's, and the work is measured against it.", "The new slab is one more start, and not a search of the face's reconstructions, and the second joined cell is one more placing. A lower joined cell would have a higher work, and could have another line-up and dipole. The comparison with measurements had each search's own bare slabs and joined cell, so it doesn't test a work that is found this way.", "The pairs of endings were ranked before this one was started again, and another could come first if it were too. The standard errors don't allow for that, or for a tie between endings."]}, "run_times": ["structure search with the learned potential PET-MAD and D3 (64 atoms): 225 s on 16 vCPUs (AMD EPYC).", "r²SCAN+rVV10 potentials and edges of a bulk crystal in our DFT code (12 atoms): 9 s on 16 vCPUs (Intel Xeon).", "HSE06 band edges of a bulk crystal in our DFT code (12 atoms): 13 s on 16 vCPUs (AMD EPYC).", "r²SCAN+rVV10 relaxation of a slab in our DFT code, 5 runs (16 to 64 atoms): 33 to 196 s each on 16 vCPUs (AMD EPYC).", "r²SCAN+rVV10 single point of a slab in our DFT code, 5 runs (16 to 64 atoms): 31 to 102 s each on 16 vCPUs (AMD EPYC, Intel Xeon).", "r²SCAN+rVV10 single point of a slab in our DFT code, 2 runs (64 atoms): 62 to 70 s each on 16 vCPUs (AMD EPYC).", "r²SCAN+rVV10 single point of a slab in our DFT code, 3 runs (16 to 48 atoms): 21 to 52 s each on 8 vCPUs (AMD EPYC, Intel Xeon).", "potentials and band edges of a bulk crystal in our DFT code, in r²SCAN+rVV10 (12 atoms): 9 s on 16 vCPUs (Intel Xeon).", "r²SCAN+rVV10 relaxation of a slab in our DFT code (16 atoms): 35 s on 8 vCPUs (AMD EPYC).", "search of a film's placings with the learned potential PET-MAD and D3 (64 atoms): 65 s on 16 vCPUs (Intel Xeon).", "r²SCAN+rVV10 relaxation of a slab in our DFT code (64 atoms): 226 s on 16 vCPUs (AMD EPYC).", "HSE06 band edges of Zr₃GeO₈, at listed points and over the zone, in our DFT code (12 atoms): 20 s on 16 vCPUs (AMD EPYC)."]}